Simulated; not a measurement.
{"formula": "CmSeBr", "space_group": "P2_1/c", "property": "effective masses", "method": {"name": "r²SCAN+rVV10 without spin–orbit coupling or phonons, as the bare bands' conductivity masses, averaged over each edge's carriers at 300 K", "program": "The DFT code and BoltzTraP2 26.3.1", "known_error": "We have no test on magnets or on bands as narrow as its electrons', whose masses depend strongly on the functional, and whose real carriers often hop as small polarons."}, "notes": ["A carrier's mass is the harmonic mean over directions.", "The distance to the next band is the least at one k-point, among the states within 0.1 eV of the edge.", "The moments are held in their order, which a real crystal may have lost at 300 K. Another order, even of nearly the same energy, can halve or double a heavy mass.", "Values are capped at 50 mₑ. A heavier mass is only rough, and the interpolation's noise can make it far too light.", "In reality an actinide's 5f bands are much changed by spin–orbit coupling and by correlation, which are left out, so the figures for any edge that is made of them are only a rough guide.", "Coordinates of k are in the reciprocal axes of the conventional cell.", "The remaining notes are on the crystal's structure and ground state.", "Nearly all the compounds of Cm from which the hull is built are copies of like elements' compounds, so a missing competing phase is likelier than usual.", "The gap in r²SCAN+rVV10 is typically 20 to 30% too narrow, by our tests.", "With spin–orbit coupling a gap in r²SCAN+rVV10 is usually too narrow, so it needn't be nearer the real one than the gap without.", "r²SCAN+rVV10 can choose the wrong magnetic order, or give one to a crystal that really has none."], "caution": "Some of these results are doubtful; see the notes after them.", "structure": {"cell": {"a": 6.983, "b": 7.169, "c": 7.144, "beta": 99.73}, "sites": [["Cm", "4e", 0.187, 0.0455, 0.2937], ["Se", "4e", 0.0686, 0.7383, 0.5093], ["Br", "4e", 0.4237, 0.1352, 0.6903]], "relaxed_in": "r²SCAN+rVV10", "starting_structure": "a guess, made by putting other elements into another crystal's structure, with its cell estimated from like compounds, by learned potentials and a fit to DFT's volumes"}, "values": {"electron_mass_mₑ": 14, "electron_masses_by_direction_mₑ": {"at 3° from c": 11, "at 3° from the normal to the bc plane": 14, "along b": 21}, "electron_density_of_states_mass_mₑ": 9.4, "effective_density_of_conduction_states_at_300_K_per_cm3": 7.2e+20, "conduction_bottom_at": "zone-boundary point k = (0, 0.5, 0)", "distance_to_the_next_conduction_band_of_its_spin_eV": 0.0, "hole_mass_mₑ": 0.85, "hole_masses_by_direction_mₑ": {"along c": 0.3, "along b": 7.3, "normal to the bc plane": "over 50"}, "hole_density_of_states_mass_mₑ": 3.3, "effective_density_of_valence_states_at_300_K_per_cm3": 1.5e+20, "valence_top_at": "zone-boundary point k = (0, 0.5, 0)", "distance_to_the_next_valence_band_of_its_spin_eV": 0.04}, "ground_state": {"method": "r²SCAN+rVV10", "program": "dft", "energy_above_hull_meV_per_atom": 16, "magnetic_order": "antiferromagnetic"}, "notes_on_the_results": {"notes": ["Holes, whose edge lies at the zone-boundary point k = (0, 0.5, 0): 0.30 mₑ along c, 7.35 along b and 72 normal to the bc plane, with a harmonic mean of 0.85. Their density-of-states mass, with all bands and valleys, is 3.32 mₑ. At the edge's own wavevector, the next band of its spin lies 0.05 eV lower. Among the states within 0.1 eV of the edge, that vertical distance falls to about 0.04 eV.", "HSE06 puts the conduction bottom at zone-boundary point k = (0.5, 0, 0), so the electrons' masses may differ from these."]}, "run_times": {"this_property": ["r²SCAN+rVV10 single point with band energies, 6 runs (12 atoms, 120 k-points, spin-polarised): from 59 s (bands at 52 k-points) to 7.8 min (bands at 278 k-points) on 16 vCPUs, summing to 29 min.", "BoltzTraP2, band interpolation and Boltzmann transport (12 atoms, 34 bands, 821 irreducible k-points): 43 s on 4 vCPUs (Intel Xeon).", "Together these used 7.8 vCPU-hours."]}}